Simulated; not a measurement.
{"property": "nucleation of a metal on a surface: a small cluster", "metal": "Ru", "atoms": 3, "substrate": "chlorinated monoclinic HfO₂(-111), with 2.3 terminal Cl and 6.9 bridging Cl per nm²", "series": ["Ru clusters on chlorinated monoclinic HfO₂(-111), with 2.3 terminal Cl and 6.9 bridging Cl per nm², by the number of atoms", "Clusters of 3 atoms on chlorinated monoclinic HfO₂(-111), with 2.3 terminal Cl and 6.9 bridging Cl per nm², by the metal", "Clusters of 3 Ru atoms, by the substrate"], "slab": "The slab was cut from the bulk crystal, with 3 trilayers, of which the lowest is held. Some of the top layer's O were each exchanged for two Cl, at places that were sought with the learned potential PET-MAD and ranked in r²SCAN+rVV10. Its back has the same ending, which is held too. Its cell has 120 atoms. Its Cl are crowded, as close as about 3 Å, so a metal that takes one off also releases strain.", "method": "Plane-wave PAW DFT, with a dipole correction, a 2×2 k-mesh and 0.03 eV of Gaussian smearing, from which the energies are extrapolated to none. r²SCAN+rVV10 (cutoff 570 eV) chose the structures. PBEsol (510 eV) and rev-vdW-DF2 (510 eV) relaxed those again wherever they give a value, with no wider search. All are on r²SCAN+rVV10's lattice. In the DFT code each final energy had a search for lower electronic states with collinear spins, which doesn't try every magnetic order. There is no spin–orbit, zero-point or thermal term, and no vibrations were calculated. The free atom is in each method's lowest state, which needn't be the real atom's.", "search": "The learned potentials PET-MAD-S v1.6.0 and PET-OMat-S v1.0.0 (with D3) and a third one relaxed 530 random, grown and altered starts, and any that split or came within 4.3 Å of its periodic image was dropped. r²SCAN+rVV10 at 450 eV on a 1×1 k-mesh shifted off Γ began to relax 8 of their low structures, and went on with 4, of which 1 had the full settings. A potential also chose some of the relaxations' steps, but every structure here ends on DFT's own forces (at most 0.06 eV/Å, or 0.08 in the other relaxed methods).", "definitions": "On the learned potentials most of this metal's clusters break bonds of this surface, so flat and heaped ones aren't compared. The energies are of the lowest structure that was met by relaxing clusters onto the surface, and include any reaction, so the binding against free atoms is only a lower bound. A positive binding is a gain.", "known_errors": "This method missed our own marks against measurements. In r²SCAN+rVV10, dimers' binding on metals had a median error of 47% (0.09 eV; always guessing the measured median gives 34%), too strong in 6 of 14, with the right sign in 10 of 11 changes over 0.1 eV. Lone atoms' binding, nearly all on metals, had a median error of 26% (0.53 eV; always guessing the measured median gives 15%), too strong in 21 of 26, with the right sign in 48 of 62 changes over 0.1 eV. Whether the flat cluster of six is the lower gave the observed wetting in 50 of 59 pairs, and wrongly said 'wets' in 9 and 'does not wet' in 0, while guessing that metals alone are wetted gets 50. No nitride, silica or passivated face was among these. A search of twice the effort from another seed, on 5 random pairs of this sort, ended over 0.1 eV lower for 3 of 10 structures and as much higher for 1 (by at most 0.6 eV, or 4% of that one's binding against free atoms).", "doubts": ["Some of these results are doubtful; see the notes after them."], "energies_eV": {"energy per atom over the bulk metal": {"r²SCAN+rVV10": 2.55, "PBEsol": 2.45, "rev-vdW-DF2": 2.48}, "binding per atom, against free atoms": {"r²SCAN+rVV10": 4.12, "PBEsol": 5.31, "rev-vdW-DF2": 4.68}}, "structures_in_r²SCAN+rVV10": {"surface_cell_ang": [[11.87, 0.0], [-4.94, 11.03]], "lowest": {"shape": "planar", "distances_between_neighbours_ang": [2.24, 2.33], "each_atom's_nearest_in_the_slab_ang": ["Cl 2.33, Cl 2.44, Cl 2.59, Hf 2.65", "Cl 2.33, Cl 2.35", "Cl 2.36, Cl 2.41, Cl 2.50, Hf 2.63"], "heights_over_the_clean_slab's_highest_atom_but_H_ang": [-0.25, -0.1, -0.32], "slab_bonds_parted": {"Cl–Hf": 4}, "largest_move_of_a_slab_atom_but_H_ang": 3.28, "bader_charge_e": 0.39, "atoms'_Hirshfeld_moments_muB": [0.5, 0.2, -0.5], "moment_of_the_cell_muB": 0.0, "highest_filled_and_lowest_empty_level_on_the_mesh_from_the_vacuum_eV": [-5.4, -4.66], "binding_within_the_cluster_lifted_off_and_frozen_eV": 5.56, "binding_of_that_frozen_cluster_to_the_slab_eV": 6.8, "distance_to_its_periodic_image_ang": 9.2, "atoms_from_its_middle_ang": ["Ru -0.66 -1.71 -0.03", "Ru 0.97 -0.06 0.13", "Ru -0.31 1.77 -0.10"], "nearest_slab_atoms_ang": ["Cl -1.91 0.16 0.58", "Cl 3.28 0.08 0.40", "Cl 0.89 -1.02 2.27", "Cl 1.52 3.34 -0.13", "Cl 0.78 -3.67 -0.24", "Cl -2.10 3.45 0.37", "Cl -2.72 -3.24 0.33", "Hf 0.83 2.06 -2.45", "Hf 0.28 -1.81 -2.50", "Hf -2.50 -0.14 -1.84", "O 2.29 -1.96 -1.94", "O 1.23 0.09 -3.06", "O -1.02 -3.52 -2.68", "Hf 3.26 -0.21 -2.17", "Hf -2.27 3.45 -2.15", "O -0.35 3.88 -2.64", "O 2.85 1.73 -2.06"]}}, "lone_adatom": {"in_r²SCAN+rVV10": {"each_atom's_nearest_in_the_slab_ang": ["Cl 2.29, Cl 2.35, Cl 2.39, Hf 2.43, Cl 2.45"], "heights_over_the_clean_slab's_highest_atom_but_H_ang": [-0.51], "slab_bonds_parted": {"Cl–Hf": 1}, "largest_move_of_a_slab_atom_but_H_ang": 1.3, "bader_charge_e": 0.24, "atoms'_Hirshfeld_moments_muB": [0.0], "moment_of_the_cell_muB": 0.0, "highest_filled_and_lowest_empty_level_on_the_mesh_from_the_vacuum_eV": [-5.95, -4.13]}}, "free_atom's_unpaired_electrons": {"r²SCAN+rVV10": 4.0, "PBEsol": 4.0, "rev-vdW-DF2": 4.0, "HSE06+D3(BJ)": 4.0}, "bulk_metal_cohesive_energy_eV": {"r²SCAN+rVV10": 6.67, "PBEsol": 7.77, "rev-vdW-DF2": 7.16}, "clean_slab_in_r²SCAN+rVV10": {"band_edges_from_the_vacuum_on_a_2x2_mesh_through_Gamma_eV": [-7.85, -4.4]}, "other_runs": "Those of the lone adatom, the clean slab and the other references are in this pair's record of two atoms, and each smaller cluster's in its own.", "notes_on_the_results": {"doubts": ["Under the lone adatom, a slab atom over 4.5 Å away moved by 0.6 Å, so its energy may include a change of the surface itself.", "Under the lowest cluster of 2, a slab atom over 4.5 Å away moved by 0.6 Å, so its energy may include a change of the surface itself.", "Under the lowest cluster, a slab atom over 4.5 Å away moved by 0.5 Å, so its energy may include a change of the surface itself.", "Where a surface reacts, a wider search often finds a lower lone adatom, and this one has had none. So no binding of a lone adatom, or against one, is given.", "On the learned potentials, bonds of the slab parted under 88% of the clusters of four that were let down on it. Such structures are many, so a lower one may well have been missed, for the lone adatom too."]}, "run_times": ["relaxations with a learned potential, and not DFT, 2 runs (123 atoms): 9 to 21 s each on one shared H100.", "search for a cluster's structures on the learned potential PET-MAD-S v1.6.0 (123 atoms): 2,728 s on 8 vCPUs (AMD EPYC).", "search for a cluster's structures on the learned potential PET-OMat-S v1.0.0 (123 atoms): 1,897 s on 8 vCPUs (AMD EPYC).", "r²SCAN+rVV10 points of a first look at a cluster, in the DFT code, 2 runs (123 atoms): 870 to 1,517 s each on 8 vCPUs (AMD EPYC 9755, Intel Xeon).", "r²SCAN+rVV10 points of a first look at a cluster (first steps chosen on PET-MAD-S v1.6.0, corrected to them), in the DFT code, 2 runs (123 atoms): 878 to 1,479 s each on 8 vCPUs (Intel Xeon).", "r²SCAN+rVV10 points of a first look at a cluster (first steps chosen on PET-OMat-S v1.0.0, corrected to them), in the DFT code, 3 runs (123 atoms): 744 to 1,266 s each on 8 vCPUs (AMD EPYC 9755, Intel Xeon).", "r²SCAN+rVV10 points of a first look at a cluster, in the DFT code (123 atoms): 381 s on 16 vCPUs (AMD EPYC).", "r²SCAN+rVV10 points that relax a cluster (first steps chosen on PET-MAD-S v1.6.0, corrected to them), in the DFT code, 2 runs (123 atoms): 2,505 to 2,889 s each on 8 vCPUs (Intel Xeon).", "r²SCAN+rVV10 points that relax a cluster (first steps chosen on PET-OMat-S v1.0.0, corrected to them), in the DFT code, 2 runs (123 atoms): 488 to 926 s each on 8 vCPUs (AMD EPYC 9755, Intel Xeon).", "r²SCAN+rVV10 points that relax a cluster, with the search for lower states (first steps chosen on PET-MAD-S v1.6.0, corrected to them), in the DFT code (123 atoms): 1,287 s on 16 vCPUs (Intel Xeon).", "PBEsol points that relax a cluster, with the search for lower states (first steps chosen on PET-MAD-S v1.6.0, corrected to them), in the DFT code (123 atoms): 779 s on 16 vCPUs (AMD EPYC).", "rev-vdW-DF2 points that relax a cluster, with the search for lower states (first steps chosen on PET-MAD-S v1.6.0, corrected to them), in the DFT code (123 atoms): 1,508 s on 16 vCPUs (Intel Xeon 6975P-C).", "r²SCAN+rVV10 single points of a cluster lifted off its slab, with the search for lower states, in the DFT code (3 atoms): 326 s on 8 vCPUs (AMD EPYC 9755)."]}